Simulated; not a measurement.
{"series": "Thermal ALD from Ti(CH3CH(CH3)O)4 and AlCl3 and then H2", "what_changes": "the film or its face", "about": "These values are gathered from the members' own records, and the series may have further members that aren't given here. A pair of members is compared in the methods that have both. The methods disagree on it if two put it in opposite orders, each by more than any stated margin, and it's otherwise too close to tell if one is within that margin. Signs are counted likewise. A percentage is null where the mean size is within the margin. Agreement between methods doesn't show that they're right.", "quantities": [{"quantity": "the lowest temperature at which one dose of the precursor by itself leaves a C atom a nm² in broken ligands, in K", "methods_and_checks": ["Our own mean-field simulations of thermal ALD on one face of the film, every 25 °C from 50 to 650 °C, with rate constants from plane-wave DFT: rev-vdW-DF2's structures and vibrations, and each functional's single points. Doses are 10 Pa of the precursor for 2 s and 100 Pa of each co-reactant for 10 s. optB88-vdW is close kin to rev-vdW-DF2, and RPBE has no dispersion, which can give a molecule a false barrier to landing. The model has only the film's own surface and buries free carbon only where a quantity says so, so it can miss the decomposition that ends a real window. It assumes that by-products never return, so that an uphill cycle can run, that a dose of Si or B limits itself, and that just one layer of a compound film can react in a cycle, and mixes freely. It also assumes that H and a co-reactant's own species don't crowd the precursor's, though in DFT's layers they do. Many windows rest on that, so a note gives rev-vdW-DF2's value with shared crowding where it differs. Each cycle has its own list of steps, whose choice can change a carbon-bearing precursor's growth hundreds of times, and decide whether there is any. A full layer can jam, since a step's products need their whole size in it, which can give a false lack of growth. Growth can be very sensitive to those sizes: making one residue 7% smaller cut one cycle's a hundredfold, and giving fragments that differ only in H their own sizes, in place of one, moved some onsets by over 200 K, in several functionals alike. Growth counts as the film's where it's near its composition, the precursor doesn't go on depositing with its residues, and no one foreign solid stays favoured, with over one atom a nm² of its foreign elements on the face, through all the doses (in unlimited growth, the precursor's) of the last cycle, or of most of the last ones where they swing. One usually is after some dose, so a real film may be impure. Growth doesn't count as self-limited where a longer dose of the precursor, or of a co-reactant with Al or Zn, was found to raise the deposit steeply, to several layers. All four functionals put every checked deposition from a halide, a carbonyl or RuO4 too far uphill, by about half of its enthalpy's mean size, so a lack of growth, or etching, may be false even where they agree. This model missed our pass mark against published processes (70% of each outcome right, and temperatures within 50 K, better than guessing their median and 75% in order). So did an earlier version, whose cases guided its changes. It ran at its own doses, on flat faces, and is fitted to no case, but wasn't built blind to any. Growth counted, self-limited or not, at any temperature that the paper tried, unless one foreign solid stayed favoured. The figures are rev-vdW-DF2's. Its new cases are too few for a pass. Of 6 processes that grew the metal, it grew it in 3, but all of those are just old cases with one more dose. In 6 that grew an oxide or a nitride, it grew no metal, but nothing else either. For 7 precursors, its temperatures of decomposition were a mean 219 K from the published ones (42% of the absolute temperature; +162 K with its sign), or 120 K (23%; +40 K) if their carbon can become graphite, against 85 K for guessing their median. Many of the published ones are only upper bounds, and one is disputed. On the old cases, which are no test of the changes, it grew the metal in 19 of the 24 that did (RPBE in 4, and rev-vdW-DF2 in 2 if every adsorbate crowds every other), and wrongly in 3 of the 11 that didn't. It was off by 78 K (16%; +58 K) in 18 lowest reported temperatures of growth, against 47 K for guessing, and by 267 K (50%; +255 K) in 8 of decomposition, or 126 K (24%; +37 K) with graphite, against 86 K. Temperatures outside 50 to 650 °C count as those ends, and without graphite 9 of the 15 precursors didn't decompose below 650 °C. Most of the processes that grew the metal burn the ligands of Ru, Rh or Ir, and none confirms the model's growth from a chloride, or of a silicide or an aluminide. The model also missed our pass mark on published processes for Co, Cu, Ni, Pt, W and four nitrides, with no silicide or aluminide among them. They were listed beforehand, but the model was then changed after runs on closely related cycles, and a few weren't calculated. In rev-vdW-DF2 it grew the metal in 13 of 15 that did (7 if every adsorbate crowds every other, and 4 in RPBE), though two of those were only a Cu precursor's own decomposition. The count stayed at 13 until more of nitrogen's steps were added, which made it 14, but that came after these results had been seen, so the gain is no test. It grew the metal in just 2 of 12 more that had been set aside as poorer tests. It grew a conducting nitride in 2 of 10 that did, and only from 450 °C. Of 28 that gave an oxide, another nitride or nothing, it wrongly grew the conductor in 11 (4 with that crowding), and nothing in 14. With O₂ or O₃ as the only co-reactant, all 12 processes of Co, Cu, Ni and W really gave oxides, but it gave the metal in 7. It was off by a mean 122 K (23% of the absolute temperature; +89 K with its sign) in 11 lowest reported temperatures of growth, most of all on the nitrides, against 79 K for guessing their median. In 11 temperatures of decomposition, many only bounds and none on Cu or Ni, it was off by 264 K (51%; +264 K), or 135 K (26%; +84 K) with graphite, against 66 K. Those figures count as 650 °C the 2 that didn't grow below that, and the 7 that didn't decompose (1 with graphite)."], "members": [{"member": "Al₃Ti(110)", "note": "None up to 923 K in RPBE. Perhaps lower in rev-vdW-DF2 and optB88-vdW. The precursor's carbon has no sink in the model's main runs, so any that stays shuts the face, and limits the growth by assumption. A lack of deposition by the precursor alone, or a window's upper end, is therefore no sign that it's stable. In the other limit, if its carbon can also become graphite with no barrier, which may be too easy, the precursor alone still stops up to 650 °C in rev-vdW-DF2. Other residues, or fragments that don't reach bare C, can still shut the face, so that is no sign of stability either. Near or below the simulated amounts of O*, DFT's layers rebuild the face or react, so their saturation is unsure, and a real face may go on reacting.", "rev-vdW-DF2": 323.0, "r²SCAN+rVV10": 348.0, "optB88-vdW": 323.0}, {"member": "γ-TiAl(110)", "note": "None up to 923 K in RPBE. With shared crowding, 348 K. The precursor's carbon has no sink in the model's main runs, so any that stays shuts the face, and limits the growth by assumption. A lack of deposition by the precursor alone, or a window's upper end, is therefore no sign that it's stable. In the other limit, if its carbon can also become graphite with no barrier, which may be too easy, the precursor alone still stops up to 650 °C in rev-vdW-DF2. Other residues, or fragments that don't reach bare C, can still shut the face, so that is no sign of stability either. Near or below the simulated amounts of C* and O*, DFT's layers rebuild the face or react, so their saturation is unsure, and a real face may go on reacting.", "rev-vdW-DF2": 498.0, "r²SCAN+rVV10": 573.0, "optB88-vdW": 523.0}], "agreement": {"margin": 25.0, "all methods": {"on_each_member's_sign": {"agree": 2, "disagree": 0}, "on_each_pair's_order": {"agree": 1, "disagree": 0}}, "r²SCAN+rVV10 against rev-vdW-DF2": {"on_each_member's_sign": {"agree": 2, "disagree": 0}, "on_each_pair's_order": {"agree": 1, "disagree": 0}, "mean_difference": 50.0, "mean_absolute_difference_as_percent_of_the_mean_size": 12.2, "mean_absolute_difference_in_changes_between_members_as_percent_of_their_mean_size": 28.6}, "optB88-vdW against rev-vdW-DF2": {"on_each_member's_sign": {"agree": 2, "disagree": 0}, "on_each_pair's_order": {"agree": 1, "disagree": 0}, "mean_difference": 12.5, "mean_absolute_difference_as_percent_of_the_mean_size": 3.0, "mean_absolute_difference_in_changes_between_members_as_percent_of_their_mean_size": 14.3}}}, {"quantity": "the width of the film's window of self-limited growth up to 400 °C, in K (25 for each temperature in it)", "methods_and_checks": ["Our own mean-field simulations of thermal ALD on one face of the film, every 25 °C from 50 to 650 °C, with rate constants from plane-wave DFT: rev-vdW-DF2's structures and vibrations, and each functional's single points. Doses are 10 Pa of the precursor for 2 s and 100 Pa of each co-reactant for 10 s. optB88-vdW is close kin to rev-vdW-DF2, and RPBE has no dispersion, which can give a molecule a false barrier to landing. The model has only the film's own surface and buries free carbon only where a quantity says so, so it can miss the decomposition that ends a real window. It assumes that by-products never return, so that an uphill cycle can run, that a dose of Si or B limits itself, and that just one layer of a compound film can react in a cycle, and mixes freely. It also assumes that H and a co-reactant's own species don't crowd the precursor's, though in DFT's layers they do. Many windows rest on that, so a note gives rev-vdW-DF2's value with shared crowding where it differs. Each cycle has its own list of steps, whose choice can change a carbon-bearing precursor's growth hundreds of times, and decide whether there is any. A full layer can jam, since a step's products need their whole size in it, which can give a false lack of growth. Growth can be very sensitive to those sizes: making one residue 7% smaller cut one cycle's a hundredfold, and giving fragments that differ only in H their own sizes, in place of one, moved some onsets by over 200 K, in several functionals alike. Growth counts as the film's where it's near its composition, the precursor doesn't go on depositing with its residues, and no one foreign solid stays favoured, with over one atom a nm² of its foreign elements on the face, through all the doses (in unlimited growth, the precursor's) of the last cycle, or of most of the last ones where they swing. One usually is after some dose, so a real film may be impure. Growth doesn't count as self-limited where a longer dose of the precursor, or of a co-reactant with Al or Zn, was found to raise the deposit steeply, to several layers. All four functionals put every checked deposition from a halide, a carbonyl or RuO4 too far uphill, by about half of its enthalpy's mean size, so a lack of growth, or etching, may be false even where they agree. This model missed our pass mark against published processes (70% of each outcome right, and temperatures within 50 K, better than guessing their median and 75% in order). So did an earlier version, whose cases guided its changes. It ran at its own doses, on flat faces, and is fitted to no case, but wasn't built blind to any. Growth counted, self-limited or not, at any temperature that the paper tried, unless one foreign solid stayed favoured. The figures are rev-vdW-DF2's. Its new cases are too few for a pass. Of 6 processes that grew the metal, it grew it in 3, but all of those are just old cases with one more dose. In 6 that grew an oxide or a nitride, it grew no metal, but nothing else either. For 7 precursors, its temperatures of decomposition were a mean 219 K from the published ones (42% of the absolute temperature; +162 K with its sign), or 120 K (23%; +40 K) if their carbon can become graphite, against 85 K for guessing their median. Many of the published ones are only upper bounds, and one is disputed. On the old cases, which are no test of the changes, it grew the metal in 19 of the 24 that did (RPBE in 4, and rev-vdW-DF2 in 2 if every adsorbate crowds every other), and wrongly in 3 of the 11 that didn't. It was off by 78 K (16%; +58 K) in 18 lowest reported temperatures of growth, against 47 K for guessing, and by 267 K (50%; +255 K) in 8 of decomposition, or 126 K (24%; +37 K) with graphite, against 86 K. Temperatures outside 50 to 650 °C count as those ends, and without graphite 9 of the 15 precursors didn't decompose below 650 °C. Most of the processes that grew the metal burn the ligands of Ru, Rh or Ir, and none confirms the model's growth from a chloride, or of a silicide or an aluminide. The model also missed our pass mark on published processes for Co, Cu, Ni, Pt, W and four nitrides, with no silicide or aluminide among them. They were listed beforehand, but the model was then changed after runs on closely related cycles, and a few weren't calculated. In rev-vdW-DF2 it grew the metal in 13 of 15 that did (7 if every adsorbate crowds every other, and 4 in RPBE), though two of those were only a Cu precursor's own decomposition. The count stayed at 13 until more of nitrogen's steps were added, which made it 14, but that came after these results had been seen, so the gain is no test. It grew the metal in just 2 of 12 more that had been set aside as poorer tests. It grew a conducting nitride in 2 of 10 that did, and only from 450 °C. Of 28 that gave an oxide, another nitride or nothing, it wrongly grew the conductor in 11 (4 with that crowding), and nothing in 14. With O₂ or O₃ as the only co-reactant, all 12 processes of Co, Cu, Ni and W really gave oxides, but it gave the metal in 7. It was off by a mean 122 K (23% of the absolute temperature; +89 K with its sign) in 11 lowest reported temperatures of growth, most of all on the nitrides, against 79 K for guessing their median. In 11 temperatures of decomposition, many only bounds and none on Cu or Ni, it was off by 264 K (51%; +264 K), or 135 K (26%; +84 K) with graphite, against 66 K. Those figures count as 650 °C the 2 that didn't grow below that, and the 7 that didn't decompose (1 with graphite)."], "members": [{"member": "Al₃Ti(110)", "note": "The precursor's carbon has no sink in the model's main runs, so any that stays shuts the face, and limits the growth by assumption. A lack of deposition by the precursor alone, or a window's upper end, is therefore no sign that it's stable. In the other limit, if its carbon can also become graphite with no barrier, which may be too easy, the precursor alone still stops up to 650 °C in rev-vdW-DF2. Other residues, or fragments that don't reach bare C, can still shut the face, so that is no sign of stability either. In rev-vdW-DF2 at 325 to 400 °C a dose converts or removes nearly all of the main solid in the one layer within reach, so with a deeper reach it might go on. Near or below the simulated amounts of Cl* and O*, DFT's layers rebuild the face or react, so their saturation is unsure, and a real face may go on reacting.", "rev-vdW-DF2": 0.0, "r²SCAN+rVV10": 0.0, "optB88-vdW": 0.0, "RPBE": 0.0}, {"member": "γ-TiAl(110)", "note": "The precursor's carbon has no sink in the model's main runs, so any that stays shuts the face, and limits the growth by assumption. A lack of deposition by the precursor alone, or a window's upper end, is therefore no sign that it's stable. In the other limit, if its carbon can also become graphite with no barrier, which may be too easy, the precursor alone still stops up to 650 °C in rev-vdW-DF2. Other residues, or fragments that don't reach bare C, can still shut the face, so that is no sign of stability either. In rev-vdW-DF2 at 325 to 400 °C a dose converts or removes nearly all of the main solid in the one layer within reach, so with a deeper reach it might go on. Near or below the simulated amounts of C*, Cl* and O*, DFT's layers rebuild the face or react, so their saturation is unsure, and a real face may go on reacting.", "rev-vdW-DF2": 0.0, "r²SCAN+rVV10": 0.0, "optB88-vdW": 0.0, "RPBE": 0.0}], "agreement": {"margin": 25.0, "all methods but RPBE": {"on_each_member's_sign": {"agree": 0, "disagree": 0, "too_close_to_tell": 2}, "on_each_pair's_order": {"agree": 0, "disagree": 0, "too_close_to_tell": 1}}, "all methods": {"on_each_member's_sign": {"agree": 0, "disagree": 0, "too_close_to_tell": 2}, "on_each_pair's_order": {"agree": 0, "disagree": 0, "too_close_to_tell": 1}}, "r²SCAN+rVV10 against rev-vdW-DF2": {"on_each_member's_sign": {"agree": 0, "disagree": 0, "too_close_to_tell": 2}, "on_each_pair's_order": {"agree": 0, "disagree": 0, "too_close_to_tell": 1}, "mean_difference": 0.0, "mean_absolute_difference_as_percent_of_the_mean_size": null, "mean_absolute_difference_in_changes_between_members_as_percent_of_their_mean_size": null}, "optB88-vdW against rev-vdW-DF2": {"on_each_member's_sign": {"agree": 0, "disagree": 0, "too_close_to_tell": 2}, "on_each_pair's_order": {"agree": 0, "disagree": 0, "too_close_to_tell": 1}, "mean_difference": 0.0, "mean_absolute_difference_as_percent_of_the_mean_size": null, "mean_absolute_difference_in_changes_between_members_as_percent_of_their_mean_size": null}, "RPBE against rev-vdW-DF2": {"on_each_member's_sign": {"agree": 0, "disagree": 0, "too_close_to_tell": 2}, "on_each_pair's_order": {"agree": 0, "disagree": 0, "too_close_to_tell": 1}, "mean_difference": 0.0, "mean_absolute_difference_as_percent_of_the_mean_size": null, "mean_absolute_difference_in_changes_between_members_as_percent_of_their_mean_size": null}}}]}